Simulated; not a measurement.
{"title": "Diffusion of Be through Ti₃SiC₂, as an interstitial", "series": ["Be in conducting carbides, between the sites", "Guests in Ti₃SiC₂, between the sites"], "method": "Plane-wave PAW DFT in our DFT code, in a neutral periodic cell of the ideal crystal, of fixed size, at 0 K, with no zero-point energy or spin–orbit coupling. The learned potential PET-OMat-S 1.0 proposed starting structures, and gives none of the values. r²SCAN relaxed them with quicker settings: a 2×2×2 k-mesh, a smearing of 0.2 eV, coarser grids, larger cores for a host's late metals, and plane waves that fade out around 390 eV. r²SCAN's energies are single points at those structures, on a 6×6×4 mesh (interpolated from a coarser one) with that cutoff at 390 eV and a search for lower electronic and magnetic states, and are extrapolated from a smearing of 0.1 eV to none. PBEsol, RPBE and optB86b-vdW gave single points on the coarse mesh, with spin only where r²SCAN has moments and with those structures stretched to each one's own lattice, and take r²SCAN's correction for the mesh.", "search": "The potential found 13 forms and tried 39 paths between them. r²SCAN then made 11 relaxations, screened the saddles that could matter by single points, and made 3 climbing-image elastic bands, from bent starts. No saddle's vibrations were calculated. The search lets the guest push out a host atom that stays near, but adds no other defect to the ideal crystal. This is diffusion through the perfect lattice, while in a real film grain boundaries are often much faster.", "definitions": "The migration barrier is the highest saddle of the lowest path found on which the guest can travel without end, over the defect's lowest form. The highest saddle over the guest's own element is the solution energy plus the barrier. The guest comes from hexagonal close-packed Be. The host's formation energy takes its carbon from diamond. A relaxation volume is by how much the defect would swell the crystal at a fixed shape (which the bulk modulus also assumes), and directions are on the conventional cell's three axes.", "known_errors": "Interstitials' barriers in compounds haven't been checked against measurements. In tests, a final mesh 1.6 times as dense moved 9 barriers by 0.01 eV on average (0.4% of their size, and 0.03 eV at most), and 21 vacancies' formation energies by 0.03 eV on average (1.4% of their size, and 0.13 eV at most). Cells of twice the size moved 14 barriers by 0.09 eV on average (3.0% of their size, and 0.39 eV at most), and 12 vacancies' formation energies by 0.07 eV on average (2.3% of their size, and 0.29 eV at most). VASP in our DFT code's place moved 7 barriers by 0.01 eV on average (0.3% of their size, and 0.02 eV at most), and 4 vacancies' formation energies by 0.01 eV on average (0.3% of their size, and 0.02 eV at most). The search can miss a lower path or form. Of 53 routes that a test searched again, twice as hard and with other potentials, 4 ended with a saddle or a resting form over 0.1 eV lower, and 2 with one that much higher, by up to 23% of the barrier. ", "host": {"name": "Ti₃SiC₂", "structure": "layered MAX phase", "space_group": "P6_3/mmc (194)", "r²SCAN lattice constants, Å": [3.067, 3.067, 17.681], "r²SCAN bulk modulus, GPa": 193, "supercell": "192 sites, at least 12.27 Å from their images", "formation energy, eV per atom": {"r²SCAN": -0.97, "PBEsol": -0.93, "RPBE": -0.86, "optB86b-vdW": -0.93}, "r²SCAN mean Bader charges, e": {"Ti": 1.62, "Si": -1.04, "C": -1.92}}, "values": {"migration barrier, eV": {"r²SCAN": 0.86, "PBEsol": 0.9, "RPBE": 0.83, "optB86b-vdW": 0.9}, "solution energy, eV": {"r²SCAN": 0.37, "PBEsol": 0.39, "RPBE": 0.4, "optB86b-vdW": 0.43}, "highest saddle over the guest's own element, eV": {"r²SCAN": 1.22, "PBEsol": 1.29, "RPBE": 1.23, "optB86b-vdW": 1.33}, "directions": "That barrier is for travel within the (0 0 1) plane or any equivalent.", "migration barrier in all three dimensions (an upper bound), eV": {"r²SCAN": 4.76, "PBEsol": 4.61, "RPBE": 4.41, "optB86b-vdW": 4.44}, "agreement": "r²SCAN, PBEsol, RPBE and optB86b-vdW put the migration barrier from 0.83 to 0.90 eV, a spread of 8% of r²SCAN's value."}, "rates": {"about": "Each is log₁₀ of a rate in s⁻¹, as ν exp(−E/kT) with that functional's energy. ν is 7.1 THz, the frequency in a sine-shaped well of the limiting hop's r²SCAN height, length and mass. That leaves out the entropy and the number of equivalent hops, which can add two or more decades, and an error of 0.1 eV is 0.75 decades at 400 °C.", "one interstitial's passages over the highest saddle": {"100 °C": {"r²SCAN": 1.3, "PBEsol": 0.7, "RPBE": 1.6, "optB86b-vdW": 0.6}, "400 °C": {"r²SCAN": 6.4, "PBEsol": 6.1, "RPBE": 6.6, "optB86b-vdW": 6.1}, "800 °C": {"r²SCAN": 8.8, "PBEsol": 8.6, "RPBE": 8.9, "optB86b-vdW": 8.6}}}, "the lowest form, in r²SCAN": {"form": "The guest lies off the sites, 1.77 Å from the nearest.", "guest's nearest atoms' distances, Å": {"Si": [2.12, 2.12, 2.13], "Ti": [2.64, 2.64, 2.64, 2.64, 2.64, 2.64]}, "guest's Bader charge, e": 1.1, "guest's Bader volume, Å³": 3.9, "guest's moment, μB": 0.0, "relaxation volume, Å³": 4.1, "atoms around the guest (x y z from it, Å)": "Si 1.83 1.06 0.00; Si 0.00 -2.12 0.00; Si -1.84 1.06 0.00; Ti 1.52 -0.88 1.97; Ti 1.52 -0.88 -1.97; Ti 0.00 1.76 1.97; Ti -1.53 -0.88 1.97; Ti -1.53 -0.88 -1.97; Ti 0.00 1.76 -1.97; C 0.00 0.00 -3.12; C 0.00 0.00 3.12"}, "the highest saddle, in r²SCAN": {"on a hop in which": "the guest moves 3.06 Å", "guest's nearest atoms' distances, Å": {"Si": [2.1, 2.43, 2.43], "Ti": [2.43, 2.43]}, "guest's moment, μB": 0.0, "relaxation volume, Å³": 6.5, "atoms around the guest (x y z from it, Å)": "Si -0.01 2.10 0.00; Si 1.44 -1.96 0.00; Ti -0.01 -1.19 2.12; Ti -0.01 -1.19 -2.12; Si -1.46 -1.94 0.00; Ti 1.52 1.50 2.00; Ti 1.52 1.50 -2.00; Ti -1.55 1.50 2.00; Ti -1.55 1.50 -2.00; Si 3.18 0.53 0.00; Si -3.20 0.53 0.00"}, "path": {"about": "Energies here are r²SCAN's with the quicker settings, over form A, which is the lowest with the final ones. These hops can be repeated without end, and each round advances the guest by 3.07 Å along [1 0 0] on average.", "forms": {"A": {"energy, eV": 0.0, "form": "The guest lies off the sites, 1.77 Å from the nearest."}}, "hops": [{"from": "A", "to": "A", "in which": "the guest moves 3.06 Å", "top, eV": 0.87}]}, "run_times": ["r²SCAN relaxation of the perfect supercell, in our DFT code (192 atoms): 189 s on 16 vCPUs (AMD EPYC).", "r²SCAN single points at the full cutoff, on the fine mesh with a search for lower electronic states, and on the coarse mesh, in our DFT code (192 atoms): 1,131 s on 32 vCPUs (AMD EPYC).", "single points in PBEsol, RPBE, optB86b-vdW, in our DFT code (192 atoms): 349 s on 8 vCPUs (AMD EPYC).", "relaxations of a reference crystal or molecule in each functional, in our DFT code, 10 runs (2 to 12 atoms): 4 to 38 s each on 8 vCPUs (AMD EPYC).", "a search for forms and paths with the learned potential PET-OMat-S 1.0, which only proposes structures (193 atoms): 1,554 s on 8 vCPUs (AMD EPYC).", "a stretch of the search for the lowest path, which is many r²SCAN relaxations and elastic bands, in our DFT code (193 atoms): 196 s on one H100.", "r²SCAN single points at the full cutoff, on the fine mesh with a search for lower electronic states, and on the coarse mesh, in our DFT code, 3 runs (193 atoms): 51 to 53 s each on one H100.", "single points in PBEsol, RPBE, optB86b-vdW, in our DFT code (193 atoms): 28 s on one H100."]}